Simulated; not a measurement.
{"formula": "TlTa3O6(SeO3)2", "space_group": "P-3m1", "property": "Bader charges", "method": {"name": "r²SCAN, with Bader's analysis of the density", "program": "our DFT code", "known_error": "In our tests on over 100 crystals, our DFT code's and VASP's mean charges of an element differed by 0.01 e in the median, and by about 0.3 e at most, in perchlorates, where our DFT code's match a calculation with all the electrons."}, "notes": ["Sites are numbered by element in the order of the structure's list, and are given only where an element's atoms differ by 0.05 e or more.", "A Bader charge is not an oxidation state: in a salt it's usually smaller, and in an alloy it also counts how the atoms share the space.", "Our own script averages the atoms' charges, and gives any maximum of the density on a bond between two like atoms of a non-metal or metalloid to those atoms.", "The values leave out spin–orbit coupling.", "The remaining notes are on the crystal's structure and ground state.", "In a wide-gap oxide of Ti, V, Nb, Ta, Mo or W, the gap in r²SCAN is typically 0 to 15% below the measured edge of absorption, by our tests."], "values": {"mean_charges_e": {"Tl": 0.88, "Ta": 3.07, "Se": 2.08, "O": -1.19}, "charges_of_unlike_sites_e": {"Ta1": 3.13, "Ta2": 3.04}, "mean_basin_volumes_Å3": {"Tl": 31.6, "Ta": 9.1, "Se": 14.6, "O": 15.3}}, "structure": {"cell": {"a": 5.542, "c": 10.209}, "sites": [["Tl", "1a", 0, 0, 0], ["Ta", "1b", 0, 0, 0.5], ["Ta", "2d", "1/3", "2/3", 0.2923], ["Se", "2d", "1/3", "2/3", 0.7616], ["O", "6i", 0.1658, 0.8342, 0.3868], ["O", "6i", 0.4927, 0.5073, 0.838]], "relaxed_in": "r²SCAN", "starting_structure": "a guess, made by putting other elements into another crystal's structure, and relaxing or resizing it with learned potentials"}, "ground_state": {"method": "r²SCAN", "program": "our DFT code", "energy_above_hull_meV_per_atom": 0, "magnetic_order": "none"}, "run_times": {"this_property": ["Our DFT code, r²SCAN single point with Bader charges (18 atoms, 196 k-points): 24 s on 4 vCPUs (AMD EPYC)."]}}